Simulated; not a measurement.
{"material": "Fm-3m Mg₂Sn(111) on R-3 ZnSnF₆(01-12)", "family": "junctions of semiconductors and insulators", "design": {"substrate": "ZnSnF6", "film": "Mg2Sn", "fit": 1}, "method": "One abrupt interface between two stoichiometric slabs in vacuum, at 0 K, with the film strained to the substrate. Indices are on the axes of each space group's standard setting. Each crystal was relaxed beforehand in r²SCAN+rVV10 in VASP. The learned potential PET-MAD ranked its faces and endings, and with D3 chose the arrangement, and but for magnetic metals and some other magnets set the film's thinning and inner displacements and each slab's far face, which DFT holds as they are. r²SCAN+rVV10 in our DFT code (PAW, 480 eV, dipole correction) relaxed up to 6 Å on each side of the interface, and the same atoms of each slab alone, for up to three pairs of endings. The values are those of the pair with the highest work of separation less the cost of its two cuts, which is the potential's less what the bare slabs gain in DFT. Band edges are those of the unstrained bulk crystals in HSE06, plus any spin–orbit shift from r²SCAN in VASP, lined up by the atoms' potentials in each slab's middle, and followed to the interface along any field there.", "check_against_measurements": {"summary": "The valence offsets were compared with published measurements on 103 pairs, whatever face was measured, and the conduction offsets on 40, many of them derived from measured gaps. They were 0.91 and 0.93 eV off (root mean square). Half of the valence offsets were within 0.38 eV, but 19 missed by over 1 eV, and the worst by 3.9 eV. Sorted afterwards, those with a face that is said to be made neutral by a partly filled plane, or with a warning of a field, did no better than predicting no change, and those with a gap of over 6 eV were about 1.2 eV off. The work and the dipole are unchecked. About a fifth of the library was added after this comparison: most of its magnets, ordered alloys and semimetals, every crystal of over 24 atoms, and those with Pr, Nd or a noble gas.", "properties": {"valence offset": {"bar": "missed, with a mean error in a change of 0.92 eV, against a bar of 0.35 and 1.76 for predicting no change", "least_change_taken_as_resolved": "0.95 eV"}, "conduction offset": {"bar": "missed, with a mean error in a change of 0.70 eV, against a bar of 0.35 and 1.42 for predicting no change", "least_change_taken_as_resolved": "0.95 eV"}}}, "known_limit": "Our DFT code often warns that a k-mesh, which is shifted off Γ, lacks the crystal's symmetry. For 107 bulk crystals with that warning, the HSE06 gaps were within 0.1 eV of VASP's. Its effect on the slabs is untested.", "warnings": ["Nothing tests how far the two crystals would react in time, or whether this interface could be grown. Other faces, endings or oxygen contents can give very different values."], "caution": "Some of these results are doubtful; see the notes after them.", "substrate": {"formula": "ZnSnF6", "space_group": "R-3", "lattice_lengths_A": [5.0, 5.0, 13.991], "face": "(01-12)", "cells_in_the_ending": 1, "outer_planes_before_relaxing": "F, F₂ at 1.3 Å, ZnSn at 1.8 Å, F₂ at 2.4 Å (the cut goes through a plane of F₂, and leaves it partly filled, with F)", "on_the_relaxed_bare_face": "each element's outermost atom lies at a depth of 0.0 Å for F, 1.7 Å for Sn and 2.0 Å for Zn", "hse06_gap_eV": 6.33, "r2scan_rvv10_gap_without_spin_orbit_coupling_eV": 4.55, "spin_orbit_coupling_included": true, "bare_ionisation_energy_eV": 11.96, "bare_electron_affinity_eV": 5.64}, "film": {"formula": "Mg2Sn", "space_group": "Fm-3m", "lattice_lengths_A": [6.737, 6.737, 6.737], "face": "(111)", "cells_in_the_ending": 1, "outer_planes_before_relaxing": "Mg, Sn at 1.0 Å, Mg at 1.9 Å", "on_the_relaxed_bare_face": "each element's outermost atom lies at a depth of 0.0 Å for Mg and 0.6 Å for Sn", "note": "The lattice lengths are the unstrained crystal's, and the bare levels the strained film's.", "hse06_gap_eV": 0.04, "r2scan_rvv10_gap_without_spin_orbit_coupling_eV": 0.2, "spin_orbit_coupling_included": true, "bare_ionisation_energy_eV": 3.4, "bare_electron_affinity_eV": 3.36}, "fit": "4 cells of Mg₂Sn(111) on 3 of ZnSnF₆(01-12), with [10-1] along [2-1-10], in 82.3 Å² and 192 atoms; the film is strained by +5.0% and −0.3% in the plane and −0.9% along its normal", "values": {"valence_offset_eV": 5.91, "conduction_offset_eV": -0.37, "work_of_separation_J_per_m2": 1.07, "shortest_distance_across_A": 1.83, "interface_dipole_eV": -2.65, "alignment": "straddling (type I), with the lower conduction edge in Mg₂Sn and the higher valence edge in Mg₂Sn"}, "standard_errors": {"valence_offset_eV": 0.2, "conduction_offset_eV": 0.2, "interface_dipole_eV": 0.2}, "definitions": {"valence_offset_eV": "The film's valence edge less the substrate's.", "conduction_offset_eV": "The film's conduction edge less the substrate's.", "work_of_separation_J_per_m2": "The energy to part the interface into two relaxed slabs, with the film still strained.", "shortest_distance_across_A": "The shortest distance between an atom of the substrate and one of the film.", "interface_dipole_eV": "How far joining raises the film's levels against the substrate's, from where a common vacuum level puts them.", "standard_errors": "Rough allowances for tied endings, a field in a slab, charge in r²SCAN's bands or a semimetal's gap on the k-mesh. They aren't statistical, and leave out the method's own error."}, "search": ["the learned potential PET-MAD, with D3's dispersion, relaxed 32 placings, and has a work of separation of 1.21 J/m² for this one", "ZnSnF₆ ends, before relaxing and in one cell of its face, in F, F₂ at 1.3 Å, ZnSn at 1.8 Å, F₂ at 2.4 Å (the cut goes through a plane of F₂, and leaves it partly filled, with F)", "Mg₂Sn ends, before relaxing and in one cell of its face, in Mg, Sn at 1.0 Å, Mg at 1.9 Å"], "other_endings": [], "bonding": "shortest distance across 1.83 Å (Mg–F, the film's atom first); contacts within 1.17 times their covalent radii and 0.7 Å of both atoms' shortest: Mg–F 6.1 per nm² at 1.83–2.14 Å", "structure": {"cell_A": [[5.0, 0.0, 0.0], [0.0, 16.454, 0.0], [0.0, 0.0, 56.0]], "symbols": "F F F Zn Sn F F F F F F Zn Sn F F F F F F Zn Sn F F F F F F Zn Sn F F F F F F Zn Sn F F F F F F Zn Sn F F F F F F Zn Sn F F F F F F Zn Sn F F F F F F Zn Sn F F F F F F Zn Sn F F F F F F Zn Sn F F F F F F Zn Sn F F F F F F Zn Sn F F F F F F Zn Sn F F F F F F Zn Sn F F F Mg Sn Mg Mg Sn Mg Mg Sn Mg Mg Sn Mg Mg Sn Mg Mg Sn Mg Mg Sn Mg Mg Sn Mg Mg Sn Mg Mg Sn Mg Mg Sn Mg Mg Sn Mg Mg Sn Mg Mg Sn Mg Mg Sn Mg Mg Sn Mg Mg Sn Mg Mg Sn Mg Mg Sn Mg Mg Sn Mg Mg Sn Mg Mg Sn Mg Mg Sn Mg Mg Sn Mg", "substrate_atoms": 120, "positions_from_the_learned_potential_A": [[3.21, 4.76, 7.55], [1.49, 2.9, 8.8], [0.85, 0.16, 8.86], [0.01, 1.8, 9.49], [2.48, 4.57, 9.29], [4.04, 3.46, 9.87], [3.37, 0.79, 9.89], [1.83, 4.37, 11.16], [0.79, 1.62, 11.31], [4.13, 5.19, 12.54], [3.41, 2.42, 12.55], [2.5, 4.13, 13.1], [5.0, 1.39, 13.1], [1.61, 0.37, 13.64], [0.87, 3.08, 13.64], [4.26, 1.16, 14.92], [3.24, 3.89, 14.96], [1.63, 1.98, 16.23], [0.89, 4.69, 16.24], [5.0, 0.93, 16.78], [2.5, 3.67, 16.78], [4.11, 2.65, 17.32], [3.37, 5.36, 17.33], [1.76, 3.44, 18.6], [0.74, 0.69, 18.64], [4.13, 4.26, 19.91], [3.39, 1.48, 19.92], [2.49, 3.22, 20.42], [0.0, 0.46, 20.42], [1.59, 4.89, 21.03], [0.91, 2.09, 21.07], [4.21, 0.24, 22.27], [3.28, 2.82, 22.35], [1.65, 0.95, 23.76], [0.83, 3.64, 23.54], [4.97, 16.41, 24.0], [2.46, 2.75, 24.11], [4.07, 1.52, 24.96], [3.5, 4.25, 24.76], [1.96, 2.32, 26.0], [3.21, 10.24, 7.55], [1.49, 8.38, 8.8], [0.85, 5.64, 8.86], [0.01, 7.29, 9.49], [2.48, 10.06, 9.29], [4.04, 8.94, 9.87], [3.37, 6.27, 9.89], [1.83, 9.86, 11.16], [0.79, 7.1, 11.31], [4.13, 10.68, 12.54], [3.41, 7.91, 12.55], [2.5, 9.62, 13.1], [5.0, 6.87, 13.1], [1.61, 5.86, 13.64], [0.87, 8.57, 13.64], [4.26, 6.65, 14.92], [3.24, 9.38, 14.96], [1.63, 7.46, 16.23], [0.89, 10.17, 16.24], [5.0, 6.41, 16.78], [2.5, 9.15, 16.78], [4.11, 8.14, 17.32], [3.37, 10.85, 17.33], [1.76, 8.93, 18.6], [0.74, 6.17, 18.64], [4.13, 9.74, 19.91], [3.39, 6.97, 19.92], [2.49, 8.68, 20.47], [0.0, 5.95, 20.45], [1.58, 10.42, 21.04], [0.87, 7.62, 21.02], [4.3, 5.67, 22.3], [3.18, 8.49, 22.34], [1.71, 6.56, 23.72], [0.64, 9.16, 23.44], [0.06, 5.56, 24.14], [2.5, 8.37, 24.26], [4.15, 7.04, 25.01], [4.83, 10.32, 25.81], [0.96, 4.94, 25.79], [3.21, 15.73, 7.55], [1.49, 13.87, 8.8], [0.85, 11.13, 8.86], [0.01, 12.77, 9.49], [2.48, 15.54, 9.29], [4.04, 14.43, 9.87], [3.37, 11.76, 9.89], [1.83, 15.34, 11.16], [0.79, 12.59, 11.31], [4.13, 16.16, 12.54], [3.41, 13.39, 12.55], [2.5, 15.1, 13.1], [5.0, 12.36, 13.1], [1.61, 11.34, 13.64], [0.87, 14.05, 13.64], [4.26, 12.13, 14.92], [3.24, 14.86, 14.96], [1.63, 12.95, 16.23], [0.89, 15.66, 16.24], [5.0, 11.9, 16.78], [2.5, 14.64, 16.78], [4.11, 13.62, 17.32], [3.37, 16.33, 17.33], [1.76, 14.41, 18.6], [0.74, 11.66, 18.64], [4.13, 15.23, 19.91], [3.39, 12.45, 19.92], [2.48, 14.16, 20.4], [5.0, 11.42, 20.43], [1.55, 15.85, 21.07], [0.9, 13.1, 21.05], [4.19, 11.33, 22.27], [3.3, 14.02, 22.3], [1.7, 11.95, 23.64], [0.97, 14.74, 23.7], [0.01, 10.87, 23.97], [2.59, 13.65, 24.08], [4.16, 12.63, 24.67], [3.51, 15.29, 24.81], [1.75, 13.44, 25.87], [1.35, 16.4, 48.45], [3.85, 1.29, 47.87], [1.36, 2.67, 46.79], [3.86, 1.31, 44.9], [1.35, 2.66, 43.91], [1.36, 16.36, 42.96], [1.35, 2.67, 41.01], [1.35, 16.37, 40.06], [3.86, 1.27, 39.1], [1.35, 16.38, 37.15], [3.85, 1.29, 36.2], [1.36, 2.64, 35.25], [3.85, 1.3, 33.3], [1.35, 2.66, 32.35], [1.32, 16.35, 31.24], [1.37, 2.65, 29.4], [1.23, 16.41, 28.34], [3.54, 1.55, 27.02], [3.85, 4.06, 48.45], [1.35, 5.41, 47.87], [3.86, 6.78, 46.79], [1.36, 5.42, 44.9], [3.85, 6.77, 43.91], [3.86, 4.02, 42.96], [3.85, 6.78, 41.01], [3.85, 4.03, 40.06], [1.36, 5.39, 39.1], [3.85, 4.04, 37.15], [1.35, 5.4, 36.2], [3.86, 6.76, 35.25], [1.35, 5.41, 33.3], [3.85, 6.77, 32.35], [3.85, 4.01, 31.38], [3.95, 6.78, 29.31], [3.9, 3.98, 28.58], [1.51, 5.37, 27.47], [1.35, 8.17, 48.45], [3.85, 9.52, 47.87], [1.36, 10.89, 46.79], [3.86, 9.53, 44.9], [1.35, 10.88, 43.91], [1.36, 8.13, 42.96], [1.35, 10.9, 41.01], [1.35, 8.14, 40.06], [3.86, 9.5, 39.1], [1.35, 8.15, 37.15], [3.85, 9.51, 36.2], [1.36, 10.87, 35.25], [3.85, 9.53, 33.3], [1.35, 10.88, 32.35], [1.39, 8.12, 31.3], [1.38, 10.82, 29.35], [1.47, 8.11, 28.42], [3.98, 9.34, 27.13], [3.85, 12.28, 48.45], [1.35, 13.63, 47.87], [3.86, 15.01, 46.79], [1.36, 13.65, 44.9], [3.85, 15.0, 43.91], [3.86, 12.24, 42.96], [3.85, 15.01, 41.01], [3.85, 12.26, 40.06], [1.36, 13.61, 39.1], [3.85, 12.27, 37.15], [1.35, 13.63, 36.2], [3.86, 14.99, 35.25], [1.35, 13.64, 33.3], [3.85, 15.0, 32.35], [3.86, 12.26, 31.37], [3.77, 15.1, 29.26], [3.86, 12.21, 28.56], [1.31, 13.6, 27.7]], "relaxed_positions_A": [[3.21, 4.76, 7.55], [1.49, 2.9, 8.8], [0.85, 0.16, 8.86], [0.01, 1.8, 9.49], [2.48, 4.57, 9.29], [4.04, 3.46, 9.87], [3.37, 0.79, 9.89], [1.83, 4.37, 11.16], [0.79, 1.62, 11.31], [4.13, 5.19, 12.54], [3.41, 2.42, 12.55], [2.5, 4.13, 13.1], [5.0, 1.39, 13.1], [1.61, 0.37, 13.64], [0.87, 3.08, 13.64], [4.26, 1.16, 14.92], [3.24, 3.89, 14.96], [1.63, 1.98, 16.23], [0.89, 4.69, 16.24], [5.0, 0.93, 16.78], [2.5, 3.67, 16.78], [4.11, 2.65, 17.32], [3.37, 5.36, 17.33], [1.76, 3.44, 18.6], [0.74, 0.69, 18.64], [4.13, 4.26, 19.91], [3.39, 1.48, 19.92], [2.51, 3.22, 20.47], [-0.0, 0.46, 20.44], [1.61, 4.91, 20.98], [0.9, 2.11, 21.02], [4.26, 0.24, 22.28], [3.26, 2.81, 22.35], [1.66, 0.98, 23.76], [0.88, 3.65, 23.5], [5.0, 16.41, 24.07], [2.48, 2.76, 24.15], [4.07, 1.52, 24.98], [3.56, 4.27, 24.71], [1.97, 2.35, 26.02], [3.21, 10.24, 7.55], [1.49, 8.38, 8.8], [0.85, 5.64, 8.86], [0.01, 7.29, 9.49], [2.48, 10.06, 9.29], [4.04, 8.94, 9.87], [3.37, 6.27, 9.89], [1.83, 9.86, 11.16], [0.79, 7.1, 11.31], [4.13, 10.68, 12.54], [3.41, 7.91, 12.55], [2.5, 9.62, 13.1], [5.0, 6.87, 13.1], [1.61, 5.86, 13.64], [0.87, 8.57, 13.64], [4.26, 6.65, 14.92], [3.24, 9.38, 14.96], [1.63, 7.46, 16.23], [0.89, 10.17, 16.24], [5.0, 6.41, 16.78], [2.5, 9.15, 16.78], [4.11, 8.14, 17.32], [3.37, 10.85, 17.33], [1.76, 8.93, 18.6], [0.74, 6.17, 18.64], [4.13, 9.74, 19.91], [3.39, 6.97, 19.92], [2.5, 8.68, 20.52], [-0.0, 5.96, 20.46], [1.61, 10.45, 20.98], [0.85, 7.64, 20.97], [4.3, 5.66, 22.28], [3.22, 8.48, 22.33], [1.7, 6.58, 23.58], [0.69, 9.2, 23.34], [0.11, 5.56, 24.14], [2.49, 8.34, 24.25], [4.14, 7.04, 24.9], [4.75, 10.21, 25.77], [1.11, 5.01, 25.74], [3.21, 15.73, 7.55], [1.49, 13.87, 8.8], [0.85, 11.13, 8.86], [0.01, 12.77, 9.49], [2.48, 15.54, 9.29], [4.04, 14.43, 9.87], [3.37, 11.76, 9.89], [1.83, 15.34, 11.16], [0.79, 12.59, 11.31], [4.13, 16.16, 12.54], [3.41, 13.39, 12.55], [2.5, 15.1, 13.1], [5.0, 12.36, 13.1], [1.61, 11.34, 13.64], [0.87, 14.05, 13.64], [4.26, 12.13, 14.92], [3.24, 14.86, 14.96], [1.63, 12.95, 16.23], [0.89, 15.66, 16.24], [5.0, 11.9, 16.78], [2.5, 14.64, 16.78], [4.11, 13.62, 17.32], [3.37, 16.33, 17.33], [1.76, 14.41, 18.6], [0.74, 11.66, 18.64], [4.13, 15.23, 19.91], [3.39, 12.45, 19.92], [2.49, 14.16, 20.44], [4.99, 11.42, 20.44], [1.58, 15.87, 21.01], [0.87, 13.11, 21.01], [4.2, 11.31, 22.26], [3.27, 14.0, 22.31], [1.7, 11.95, 23.61], [0.99, 14.75, 23.68], [0.05, 10.85, 24.0], [2.59, 13.64, 24.11], [4.17, 12.61, 24.64], [3.52, 15.28, 24.79], [1.72, 13.41, 25.87], [1.34, 16.42, 48.46], [3.84, 1.32, 47.87], [1.35, 2.69, 46.8], [3.84, 1.33, 44.91], [1.34, 2.68, 43.92], [1.34, 16.38, 42.96], [1.34, 2.7, 41.01], [1.34, 16.4, 40.06], [3.84, 1.3, 39.11], [1.34, 16.41, 37.16], [3.84, 1.31, 36.21], [1.34, 2.67, 35.25], [3.84, 1.33, 33.3], [1.34, 2.68, 32.35], [1.31, 16.37, 31.26], [1.33, 2.68, 29.41], [1.2, 16.42, 28.3], [3.51, 1.5, 27.05], [3.84, 4.08, 48.46], [1.34, 5.43, 47.87], [3.85, 6.81, 46.8], [1.34, 5.45, 44.91], [3.84, 6.8, 43.92], [3.84, 4.04, 42.96], [3.84, 6.81, 41.01], [3.84, 4.06, 40.06], [1.34, 5.41, 39.11], [3.84, 4.07, 37.16], [1.34, 5.43, 36.21], [3.84, 6.79, 35.25], [1.34, 5.44, 33.3], [3.84, 6.8, 32.35], [3.84, 4.03, 31.38], [3.91, 6.81, 29.34], [3.87, 4.0, 28.54], [1.4, 5.32, 27.53], [1.34, 8.2, 48.46], [3.84, 9.55, 47.87], [1.35, 10.92, 46.8], [3.84, 9.56, 44.91], [1.34, 10.91, 43.92], [1.34, 8.16, 42.96], [1.34, 10.92, 41.01], [1.34, 8.17, 40.06], [3.84, 9.53, 39.11], [1.34, 8.18, 37.16], [3.84, 9.54, 36.21], [1.34, 10.9, 35.25], [3.84, 9.55, 33.3], [1.34, 10.91, 32.35], [1.36, 8.13, 31.31], [1.36, 10.86, 29.4], [1.43, 8.14, 28.41], [3.96, 9.5, 27.31], [3.84, 12.31, 48.46], [1.34, 13.66, 47.87], [3.85, 15.03, 46.8], [1.34, 13.67, 44.91], [3.84, 15.03, 43.92], [3.84, 12.27, 42.96], [3.84, 15.04, 41.01], [3.84, 12.28, 40.06], [1.34, 13.64, 39.11], [3.84, 12.3, 37.16], [1.34, 13.65, 36.21], [3.84, 15.01, 35.25], [1.34, 13.67, 33.3], [3.84, 15.03, 32.35], [3.85, 12.28, 31.4], [3.76, 15.13, 29.3], [3.84, 12.23, 28.57], [1.31, 13.58, 27.73]], "largest_force_eV_per_A": 0.025}, "notes_on_the_results": {"warnings": ["ZnSnF₆'s bare levels, and so the dipole, are those of its partly filled plane, and may be far from a real surface's. So may the line-up, where the crystals hardly bond.", "r²SCAN all but closes Mg₂Sn's gap, so its edges are less sure.", "In r²SCAN's narrower gaps the two crystals' bands overlap, so charge that passes between them may make the offsets too small.", "The joined cell has rearranged, moving an atom of F in ZnSnF₆ by 3.1 Å, and another search could end elsewhere.", "The crystals have begun to react or mix, and the values include that. These atoms have lost at least half of their shortest bonds to their own crystal, and are bonded to the other: 2 F of ZnSnF₆ (from Sn to Mg)."]}, "run_times": ["structure search with the learned potential PET-MAD and D3 (192 atoms): 639 s on 16 vCPUs (AMD EPYC).", "r²SCAN+rVV10 potentials and edges of a bulk crystal in our DFT code, 2 runs (3 to 8 atoms): 4 s each on 16 vCPUs (AMD EPYC).", "HSE06 band edges of a bulk crystal in our DFT code, 2 runs (3 to 8 atoms): 6 to 13 s each on 16 vCPUs (AMD EPYC).", "r²SCAN+rVV10 relaxation of a slab in our DFT code, 3 runs (72 to 192 atoms): 92 to 706 s each on 16 vCPUs (AMD EPYC, Intel Xeon).", "r²SCAN+rVV10 single point of a slab in our DFT code, 3 runs (72 to 192 atoms): 66 to 240 s each on 16 vCPUs (AMD EPYC, Intel Xeon)."]}